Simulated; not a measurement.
{"film": "amorphous Ga–Zn oxide (Ga:Zn = 1:1)", "defect": "one added F", "series": "Added F atoms in amorphous Ga–Zn oxide (Ga:Zn = 1:1), from site to site", "method": "Plane-wave PAW DFT in our DFT code, at the one k-point (¼, ¼, ¼) and at the film's own fixed lattice. r²SCAN found the structures, with the middle of a smooth cutoff at 330 eV in the searches and then at 540 eV. HSE06, DD-PBE0 and HISS are single points at those structures, at 510 eV. DD-PBE0 has 1/ε∞ = 0.306 of exact exchange, by the film's calculated ε∞, and HISS is a double range-separated hybrid. An even number of electrons was relaxed without spin, and then tested for a lower magnetic state in r²SCAN, but not in the hybrids. \"HSE06, relaxed\" is no single point, but has each structure converged again in HSE06. At each charge DFT relaxed starting structures about the site. Where a first round of those gave a form of the wanted sort, with an even number of electrons, a learned potential proposed more. The lowest form of that sort was taken, which needn't be the lowest in the cell. Where hops were searched, it then settled, step by step, into any lower minimum that it reaches with its charge kept, either over less than 0.2 eV or, if that minimum is no hop away, by a way no higher than its lowest hop. The film wasn't annealed about it. Only the ion F⁻ was searched, between the film's atoms or in the place of an O that it pushes out. The first starts lay within about 3.5 Å of the chosen O, and were followed wherever they relaxed to. A hop moves the defect by over 1.5 Å, or changes which anions are bonded to each other. It keeps its charge all the way, and in r²SCAN has a barrier back of at least 0.15 eV. Ways on which the charge leaves for a band weren't aimed at, and don't count. A move of under 2.5 Å counts only if the ion both loses a metal and gains one. Changing places with an O was hardly searched. A hop may only cross the void that it's in, and leaving that can take several times as much, so the lowest doesn't show how mobile it is. A hop's barrier is r²SCAN's highest saddle over the start, with no zero-point energy or correction for images. Where it has several, those within 0.1 eV of that one were tested too, and some lower ones, as where its prefactor is large. Its rate adds the waiting time over any of them that lengthens the wait by a quarter or more in some method. An untested one may still be the slowest. A rate is along that one way, and counts no time in any minimum but the start. A hop's end may fall further. A single hop may be undone, so these aren't the activation energies of diffusion. Climbing-image nudged elastic bands (NEBs) ran towards the likeliest neighbouring minima. A saddle was sought at each hump, and any that converged was relaxed down both sides, until saddles, or NEBs with no hump, joined the two ends, or a few rounds had run. The lowest hops found are given, with each sort of end in turn. Rates are from harmonic transition-state theory with quantum modes and no thermal expansion, times Skodje and Truhlar's tunnelling factor for a parabolic barrier. A prefactor is one saddle's rate divided by exp(−barrier/kT), so it includes the zero-point energy, which the barrier leaves out. Every method's rate has r²SCAN's prefactor, in which any other mode within 15 cm⁻¹ of zero counts as 15. The modes are the whole cell's, at the lower cutoff. Structures and charges are r²SCAN's. A way that was still unjoined after a few rounds of NEBs was dropped, unless those put it under every joined hop, in which case more were run. In, Ga and Zn count as bonded to O, F or N within 2.65, 2.35 and 2.5 Å, and to Cl within 0.35 more. Two anions are bonded within 2.1 Å, or 2.3 with Cl. A metal's count of O leaves out an added O₂. Its bond to O is broken or made if it passes that length by 0.15 Å on both sides.", "film's_making": "The film is modelled by 8 cubic, periodic and stoichiometric cells of 162 atoms, with no surface and no hydrogen of their own. A learned potential cooled each from a melt, at 10 K/ps from 1,900 to 700 K, at no pressure. r²SCAN relaxed the cells to zero pressure, though a cube keeps a shear stress of about 1 GPa, and aged them: it put a vacancy (neutral, and +2) or a proton at each O, or a hydride beside each metal atom, relaxed, undid that and relaxed again, and kept any form that was over 0.04 eV lower with no O–O or metal–metal bond. A wider search can still find lower ones. A sputtered or ALD film isn't made so, and its structure may differ.", "known_errors": "At 14 sites of seven such defects in two compositions, r²SCAN's search was repeated with about twice the starts and paths. Two, of F and Cl in an O's place, found lower starts and hadn't ended. Of the others' 14 lowest barriers, eight stayed within 0.05 eV, and six fell, by 3 to 23%, so a lower hop is often missed. Converged again in cells four times as large, in r²SCAN at the lower cutoff, 13 barriers moved by 0.06 eV (root mean square; 4% of their mean), and one of them by about 20%. Another, which moves 26 atoms, didn't converge there. At the same structures, 94 r²SCAN barriers, none of them O₂'s, differed in VASP by 0.05 eV (root mean square; 4% of their mean), and the oxide ion's by 9%. Against the RPA at the same structures, 131 barriers of F, Cl, N₂ and the oxide ion differed by 8% in r²SCAN, 4% in HSE06, 5% in DD-PBE0 and 14% in HISS (root mean squares, over their mean of 1.3 eV). These defects' prefactors weren't tested, and nor was the harmonic approximation.", "lab_check": "We know of no measured barrier or rate that is surely this defect's, so these values are unchecked.", "cell": {"atoms": "Ga36 Zn36 O90", "side_Å": 12.69, "film's_density_g/cm³": 5.17}, "site": "cell 7, site 116, an O that was chosen at random, apart from its cell's others", "charges": [{"charge": "−1", "start": {"it_is": "a fluoride ion", "its_anions": [{"atom": "F", "its_metals_(and_how_many_O_each_has)": "Ga at 1.88 Å (4 O), Zn at 2.15 Å (4 O)", "Bader_charge_e": -0.8}]}, "search": "21 relaxations at neighbouring places, 19 NEBs and 18 saddles, some of which may be the same", "hops": [{"hop": "F moves to another place", "its_move_Å": 2.25, "its_metals": {"kept": "none", "lost": "GaZn", "gained": "GaZn"}, "saddles_on_the_way": 2, "film's_change": {"furthest_move": "F by 2.25 Å", "move_over_0.5_Å": "1 F, 1 Ga and 1 O", "bonds_broken": "1 Ga–O", "bonds_made": "1 Ga–O"}, "saddle": {"its_unstable_mode_moves_most": "F", "its_anions": [{"atom": "F", "its_metals_(and_how_many_O_each_has)": "Zn at 1.92 Å (4 O)", "Bader_charge_e": -0.81}], "atoms_within_3.5_Å_of_the_moving_F_xyz": "F 0.00 0.00 0.00; Zn 1.19 1.48 0.28; O 0.14 -2.04 1.96; O -0.53 0.42 2.79; O 2.00 1.34 -1.57; O 2.37 0.53 1.57; Ga -1.70 -0.87 2.18; O -2.77 -0.88 0.70; Zn 1.20 -0.46 2.71; O -1.82 -0.93 -2.24; Zn 2.58 -0.50 -1.62; Zn 0.23 2.07 -2.31; O 1.23 -1.66 -2.40; O 0.28 3.13 -0.62; Ga 0.51 -3.17 0.55; Zn -2.42 -2.09 -0.82; Ga -0.29 -1.10 -3.24; O -0.87 -3.27 -0.65", "imaginary_wavenumber_cm⁻¹": 42}, "end": {"it_is": "a fluoride ion", "its_anions": [{"atom": "F", "its_metals_(and_how_many_O_each_has)": "Ga at 2.00 Å (4 O), Zn at 2.04 Å (4 O)", "Bader_charge_e": -0.8}]}, "end_over_the_start_eV": {"r²SCAN": 0.61, "HSE06": 0.62, "DD-PBE0": 0.67, "HISS": 0.69, "HSE06, relaxed": 0.62}, "barrier_eV": {"r²SCAN": 0.78, "HSE06": 0.76, "DD-PBE0": 0.8, "HISS": 0.81}, "barrier's_range_across_methods": {"eV": 0.05, "percent_of_their_mean": 6}, "zero-point_change_eV": -0.04, "other_saddles_that_slow_it": [{"over_r²SCAN's_highest_eV": {"r²SCAN": -0.09, "HSE06": -0.07, "DD-PBE0": -0.06, "HISS": -0.04}, "imaginary_wavenumber_cm⁻¹": 62, "zero-point_change_eV": -0.04, "prefactor_THz": {"100 °C": 25.0, "250 °C": 22.0, "400 °C": 21.0}}], "rates": {"100 °C": {"prefactor_THz": 150.0, "log10_of_the_rate_per_second": {"r²SCAN": 3.5, "HSE06": 3.6, "DD-PBE0": 3.0, "HISS": 2.7}, "range_in_decades": 0.9}, "250 °C": {"prefactor_THz": 140.0, "log10_of_the_rate_per_second": {"r²SCAN": 6.4, "HSE06": 6.4, "DD-PBE0": 6.0, "HISS": 5.7}, "range_in_decades": 0.7}, "400 °C": {"prefactor_THz": 140.0, "log10_of_the_rate_per_second": {"r²SCAN": 7.9, "HSE06": 8.0, "DD-PBE0": 7.6, "HISS": 7.4}, "range_in_decades": 0.6}}, "notes": ["At the saddle, a run in relaxed HSE06 failed.", "Its rates count the other saddle given too, while the barrier and the prefactor beside them are those of r²SCAN's highest alone. A height over it is from single points at both saddles, as the search left them, with spin tested only at a narrow gap."]}, {"hop": "F changes places with an O", "its_move_Å": 2.93, "its_metals": {"kept": "none", "lost": "GaZn", "gained": "GaZn2"}, "saddles_on_the_way": 3, "film's_change": {"furthest_move": "F by 2.93 Å", "move_over_0.5_Å": "1 F and 2 O", "bonds_broken": "1 Zn–O", "bonds_made": "1 Ga–O and 1 Zn–O"}, "saddle": {"its_unstable_mode_moves_most": "F", "its_anions": [{"atom": "F", "its_metals_(and_how_many_O_each_has)": "Zn at 1.89 Å (3 O), Zn at 2.21 Å (4 O), Zn at 2.27 Å (4 O)", "Bader_charge_e": -0.79}], "atoms_within_3.5_Å_of_the_moving_F_xyz": "F 0.00 0.00 0.00; Zn -0.65 -0.12 -1.77; Zn -0.91 -1.94 0.57; Zn 1.58 1.57 0.42; O -0.13 -2.21 -1.24; O 1.09 0.71 2.21; O 0.34 2.65 -0.57; O -1.52 1.46 1.86; O -2.64 -1.03 0.62; Ga -1.09 2.70 0.53; Ga 1.58 -2.47 -0.55; O 2.86 0.77 -0.78; O 0.33 -2.39 1.99; Zn 1.84 -1.14 2.37; O -1.61 1.53 -2.48; Ga -0.49 0.56 3.28; O 2.84 -1.88 0.68", "imaginary_wavenumber_cm⁻¹": 63}, "end": {"it_is": "a fluoride ion", "its_anions": [{"atom": "F", "its_metals_(and_how_many_O_each_has)": "Zn at 1.97 Å (3 O), Ga at 2.08 Å (4 O), Zn at 2.27 Å (4 O)", "Bader_charge_e": -0.79}]}, "end_over_the_start_eV": {"r²SCAN": 0.67, "HSE06": 0.7, "DD-PBE0": 0.71, "HISS": 0.81, "HSE06, relaxed": 0.7}, "barrier_eV": {"r²SCAN": 1.53, "HSE06": 1.59, "DD-PBE0": 1.64, "HISS": 1.74, "HSE06, relaxed": 1.59}, "barrier's_range_across_methods": {"eV": 0.22, "percent_of_their_mean": 13}, "zero-point_change_eV": -0.04, "rates": {"100 °C": {"prefactor_THz": 42.0, "log10_of_the_rate_per_second": {"r²SCAN": -7.0, "HSE06": -7.8, "DD-PBE0": -8.5, "HISS": -9.9, "HSE06, relaxed": -7.8}, "range_in_decades": 2.9}, "250 °C": {"prefactor_THz": 37.0, "log10_of_the_rate_per_second": {"r²SCAN": -1.1, "HSE06": -1.7, "DD-PBE0": -2.2, "HISS": -3.2, "HSE06, relaxed": -1.7}, "range_in_decades": 2.1}, "400 °C": {"prefactor_THz": 35.0, "log10_of_the_rate_per_second": {"r²SCAN": 2.1, "HSE06": 1.7, "DD-PBE0": 1.3, "HISS": 0.5, "HSE06, relaxed": 1.7}, "range_in_decades": 1.6}}}], "barriers_of_the_other_hops_that_were_found,_in_r²SCAN_at_the_lower_cutoff_eV": [2.36, 2.42, 2.47, 2.54]}], "note_on_the_runs": "A run of rough relaxations has up to four, with the time of all and the steps of the longest.", "run_times": ["rough r²SCAN relaxations of a search, in our DFT code, 6 runs (163 atoms): 143 to 1,025 s each on 4 vCPUs (AMD EPYC, Intel Xeon).", "rough r²SCAN bands, with their saddles and descents, in our DFT code, 19 runs (163 atoms): 406 to 3,746 s each on 4 vCPUs (AMD EPYC, AMD EPYC 9755, Intel Xeon).", "r²SCAN saddle search and single point, in our DFT code, 2 runs (163 atoms): 279 to 301 s each on 8 vCPUs (Intel Xeon).", "single points in HSE06, DD-PBE0, HISS, with the search for lower states, in our DFT code, 3 runs (163 atoms): 947 to 1,133 s each on 16 vCPUs (AMD EPYC 9755, Intel Xeon 6975P-C).", "r²SCAN relaxation and single point, in our DFT code, 2 runs (163 atoms): 210 to 537 s each on 8 vCPUs (Intel Xeon).", "HSE06 relaxation and single point, in our DFT code (163 atoms): 329 s on 16 vCPUs (AMD EPYC).", "the whole cell's rough r²SCAN force constants, by finite differences, in our DFT code, 4 runs (163 atoms): 181 to 195 s each on one H100.", "single points in HSE06, DD-PBE0, HISS, with the search for lower states, in our DFT code (163 atoms): 38 s on one H100.", "HSE06 saddle search and single point, in our DFT code (163 atoms): 738 s on 16 vCPUs (Intel Xeon 6975P-C).", "HSE06 relaxation and single point, in our DFT code (163 atoms): 20 s on one H100.", "single points in r²SCAN, HSE06, DD-PBE0, HISS, with the search for lower states, in our DFT code, 2 runs (163 atoms): 41 to 56 s each on one H100."]}